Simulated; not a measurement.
{"series": "Ordered monolayers: R = 1H,1H,2H,2H-perfluorodecyl; hydroxylated α-Al₂O₃(0001), with 15.3 bridging OH per nm²; 2.56 molecules per nm²", "what_changes": "the head", "about": "These values are gathered from the members' own records, and the series may have further members that aren't given here. A pair of members is compared in the methods that have both. The methods disagree on it if two put it in opposite orders, each by more than any stated margin, and it's otherwise too close to tell if one is within that margin. Signs are counted likewise. A percentage is null where the mean size is within the margin. Agreement between methods doesn't show that they're right.", "quantities": [{"quantity": "the energy of the equation, per molecule, in eV", "methods_and_checks": ["Plane-wave PAW DFT in VASP 6.6.1, at 0 K with no vibrations. rev-vdW-DF2 relaxed the structures, and r²SCAN+rVV10, optB88-vdW and BEEF-vdW are single points on those. These calculations missed our marks against measured monolayers, as their changes of work function are off by 69 to 87%, mostly too negative, and their energies are unchecked. A second, harder search of 55 random layers found a packing over 0.1 eV lower for 3 of them, by up to 0.3 eV (16%). It moved their changes of work function, which depend strongly on the packing, by about 0.14 eV (12%) on average, and by up to 1.6 eV."], "members": [{"member": "O–H* + R–Si(OH)₃ → O–Si(OH)₂R* + H₂O", "rev-vdW-DF2": -1.0, "r²SCAN+rVV10": -1.27, "optB88-vdW": -1.62, "BEEF-vdW": -0.7}, {"member": "O–H* + R–SiMe₂(NMe₂) → O–SiMe₂R* + HNMe₂", "rev-vdW-DF2": -0.93, "r²SCAN+rVV10": -1.13, "optB88-vdW": -1.49, "BEEF-vdW": -0.8}], "agreement": {"margin": 0.1, "all methods": {"on_each_member's_sign": {"agree": 2, "disagree": 0}, "on_each_pair's_order": {"agree": 0, "disagree": 0, "too_close_to_tell": 1}}, "r²SCAN+rVV10 against rev-vdW-DF2": {"on_each_member's_sign": {"agree": 2, "disagree": 0}, "on_each_pair's_order": {"agree": 0, "disagree": 0, "too_close_to_tell": 1}, "mean_difference": -0.235, "mean_absolute_difference_as_percent_of_the_mean_size": 24.4, "mean_absolute_difference_in_changes_between_members_as_percent_of_their_mean_size": null}, "optB88-vdW against rev-vdW-DF2": {"on_each_member's_sign": {"agree": 2, "disagree": 0}, "on_each_pair's_order": {"agree": 0, "disagree": 0, "too_close_to_tell": 1}, "mean_difference": -0.59, "mean_absolute_difference_as_percent_of_the_mean_size": 61.1, "mean_absolute_difference_in_changes_between_members_as_percent_of_their_mean_size": null}, "BEEF-vdW against rev-vdW-DF2": {"on_each_member's_sign": {"agree": 2, "disagree": 0}, "on_each_pair's_order": {"agree": 0, "disagree": 0, "too_close_to_tell": 1}, "mean_difference": 0.215, "mean_absolute_difference_as_percent_of_the_mean_size": 22.3, "mean_absolute_difference_in_changes_between_members_as_percent_of_their_mean_size": null}}}, {"quantity": "the change of work function, in eV", "methods_and_checks": ["Plane-wave PAW DFT in VASP 6.6.1, at 0 K with no vibrations. rev-vdW-DF2 relaxed the structures, and r²SCAN+rVV10, optB88-vdW and BEEF-vdW are single points on those. These calculations missed our marks against measured monolayers, as their changes of work function are off by 69 to 87%, mostly too negative, and their energies are unchecked. A second, harder search of 55 random layers found a packing over 0.1 eV lower for 3 of them, by up to 0.3 eV (16%). It moved their changes of work function, which depend strongly on the packing, by about 0.14 eV (12%) on average, and by up to 1.6 eV."], "members": [{"member": "O–H* + R–Si(OH)₃ → O–Si(OH)₂R* + H₂O", "rev-vdW-DF2": 0.49, "r²SCAN+rVV10": 0.54, "optB88-vdW": 0.49, "BEEF-vdW": 0.5}, {"member": "O–H* + R–SiMe₂(NMe₂) → O–SiMe₂R* + HNMe₂", "rev-vdW-DF2": 1.17, "r²SCAN+rVV10": 1.24, "optB88-vdW": 1.19, "BEEF-vdW": 1.22}], "agreement": {"margin": 0.3, "all methods": {"on_each_member's_sign": {"agree": 2, "disagree": 0}, "on_each_pair's_order": {"agree": 1, "disagree": 0}}, "r²SCAN+rVV10 against rev-vdW-DF2": {"on_each_member's_sign": {"agree": 2, "disagree": 0}, "on_each_pair's_order": {"agree": 1, "disagree": 0}, "mean_difference": 0.06, "mean_absolute_difference_as_percent_of_the_mean_size": 7.2, "mean_absolute_difference_in_changes_between_members_as_percent_of_their_mean_size": 2.9}, "optB88-vdW against rev-vdW-DF2": {"on_each_member's_sign": {"agree": 2, "disagree": 0}, "on_each_pair's_order": {"agree": 1, "disagree": 0}, "mean_difference": 0.01, "mean_absolute_difference_as_percent_of_the_mean_size": 1.2, "mean_absolute_difference_in_changes_between_members_as_percent_of_their_mean_size": 2.9}, "BEEF-vdW against rev-vdW-DF2": {"on_each_member's_sign": {"agree": 2, "disagree": 0}, "on_each_pair's_order": {"agree": 1, "disagree": 0}, "mean_difference": 0.03, "mean_absolute_difference_as_percent_of_the_mean_size": 3.6, "mean_absolute_difference_in_changes_between_members_as_percent_of_their_mean_size": 5.9}}}]}